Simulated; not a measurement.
{"reaction": "Rh(hfac)(CO) + SiH2Cl2 → RhH(SiHCl2)(hfac)(CO)", "what": "Oxidative addition in the gas: the metal inserts into the Si–H bond of SiH2Cl2.", "abbreviations": {"hfac": "hexafluoroacetylacetonate, C5HO2F6"}, "about": "One reaction of two uncharged molecules in the gas. The first is a precursor for atomic layer or chemical vapour deposition, a fragment of one or the product of its earlier exchanges, and the other a co-reactant, etchant, by-product or radical that it may meet. Such reactions run where doses overlap, and are only analogues of those on a surface. The reaction was listed by rule, so the same pair may react faster in another way, and its molecules may never have been made. Each is taken as a monomer, though some, such as BH3 and many of Al's, dimerise. Formulas show which atoms are joined, and no multiple bonds.", "method": {"program": "PySCF 2.15.1, in Gaussian basis sets with density fitting. Elements beyond Kr have scalar-relativistic core potentials, and lighter ones no relativity.", "search": "The learned potential OrbMol-v2 searched each molecule's shapes, conformers and spins. It sought the path from random guesses with the bonds half made, and by drawing the free molecules together, and followed each saddle down on both sides. Isomers of one complex are taken to interconvert freely.", "structures": "The lowest few forms of each molecule and the lowest path's saddles were relaxed in ωB97X-D3(BJ), in def2-TZVP with def2-SVP on C and H. So were that path's intermediates, and the reactants' complex and the deepest one where the potential binds them by over 34 kJ/mol, in one whole spin. That functional also gave the harmonic vibrations (by finite differences), the dipoles, the Mayer bond orders and the Hirshfeld charges, whose free atoms are spherical, spin-restricted Hartree–Fock ones.", "energies": "Single points on those structures in def2-TZVPD, with no counterpoise correction. ωB97M-V is the main method, and each molecule has the spin that is lowest in it. Open shells are unrestricted, and so is a singlet saddle, pair's complex or molecule with a partly filled d shell, where ωB97X-D3(BJ) finds that lower. Those states were tested for stability only in that functional, from which the others start. The d⁰ molecules of Cr, Ru and Os were tested too, unless a doubt says otherwise, but are taken as open shells only where all four functionals prefer that by 8 kJ/mol or more, since exact exchange favours it. Other singlet molecules are restricted and untested. r²SCAN has no exact exchange, and usually puts barriers too low. Spin–orbit coupling is left out, but for the levels of free O, OH and halogen atoms, which are from separate first-order PBE0 runs in our DFT code.", "thermal_terms": "Ideal gases at 1 bar, of rigid rotors with unscaled harmonic vibrations, each in one conformer. The entropy of modes under about 100 cm⁻¹ is damped by Grimme's formula. All the methods share these terms.", "rates": "Transition-state theory from the free reactants over each saddle, with Eckart's tunnelling. That is in series with their meeting, as hard spheres 5 Å across, and with the products' parting, by detailed balance with such a meeting (or for a single product, with its falling apart at kT/h). They're forward rates, in the limit of high pressure, with any complex in a steady state. An error of 10 kJ/mol changes one eightfold at 300 °C. The shared entropies' error can be tenfold too, and isn't in the spread."}, "known_errors": ["Against measurements on small molecules, ωB97M-V missed three of our five marks. Its reaction enthalpies are off by 7 kJ/mol on average (8%) in 27 cases with no transition metal, which passed, and by 20 (24%) in 14 with one, which missed. Its 16 rates of abstraction are off threefold on average, which passed. Its 12 other rates are off twentyfold, and their changes between like cases by 106%, which missed. The worst are its only two of transition metals: Ti(NMe2)4 with NH3 is ten million times too slow, for no known reason, and Fe(CO)4 with H2, which changes spin, 20,000 times too fast. Its 20 activation energies are off by 7 kJ/mol (42%), which missed. In that order CCSD(T), which lacks that Ti case, is off by 6%, 16%, elevenfold, eightfold and 21%. Four more cases have no calculated rate. Nearly all the rates are of silanes and germanes, and none is of Mo, W, Ru, Rh or Ir, nor of an exchange between centres, a silylation, an addition to an oxo or a transfer of O.", "In 47 random cases with a rate, most of them small, a separate search from other random starts gave one over ten times higher in 1 (2%), by 300,000 times, and over ten times lower in 2.", "DFT refines only the potential's lowest saddle for a stage, unless that fails. "], "molecules": {"Rh(hfac)(CO)": {"spin": "singlet", "other_spins_over_it_kJ_mol": {"triplet": {"ωB97M-V": 22.5, "PW6B95-D3(BJ)": 30.1, "PBE0-D3(BJ)": 24.9, "r²SCAN-D4": 31.2}}, "charges_e": ["Rh +0.31"], "dipole_D": 1.5, "symmetry_number": 1}, "SiH2Cl2": {"spin": "singlet", "reacting_bonds": ["Si–H 1.47 Å, order 0.94"], "charges_e": ["Si +0.35"], "dipole_D": 1.23, "symmetry_number": 2}, "RhH(SiHCl2)(hfac)(CO)": {"spin": "singlet", "reacting_bonds": ["Rh–Si 2.24 Å, order 1.02", "Rh–H 1.55 Å, order 0.80"], "charges_e": ["Rh +0.29"], "dipole_D": 1.47, "symmetry_number": 1}}, "the_parted_bond_in_the_product": "Si–H 2.13 Å, order 0.17", "reaction_enthalpy_at_298_K_kJ_mol": {"ωB97M-V": -173.7, "PW6B95-D3(BJ)": -169.0, "PBE0-D3(BJ)": -183.8, "r²SCAN-D4": -202.0, "range": "33.0 kJ/mol, 18% of their mean size", "signs": "agree"}, "of_which_zero_point_kJ_mol": 5.3, "reaction_entropy_at_298_K_J_mol_K": -178.2, "ωB97M-V_reaction_free_energy_at_1_bar_kJ_mol": {"100 °C": -106.3, "200 °C": -87.3, "300 °C": -68.4, "400 °C": -49.5}, "paths": [{"whole_spin": "singlet", "tries": 168, "path": "The lowest that one search found. A lower one may exist.", "another_search": "Those tries were in two searches, and the other's path is 2.0 powers of ten slower at 300 °C in ωB97M-V.", "stages": [{"no_barrier": "On the potential the free reactants can fall together into the product with no barrier. ωB97X-D3(BJ) single points at 24 places on that approach, from +2 to -195 kJ/mol over those molecules in their lowest spins, show none over 4 kJ/mol, though one between two of them wouldn't show, and that functional and basis tend to bind more than ωB97M-V does."}], "lowest_complexes_found": [{"what": "the reactants' complex", "enthalpy_over_the_free_reactants_at_298_K_kJ_mol": {"ωB97M-V": -104.8, "PW6B95-D3(BJ)": -106.5, "PBE0-D3(BJ)": -113.3, "r²SCAN-D4": -130.1, "range": "25.3 kJ/mol, 22% of their mean size", "signs": "agree"}, "entropy_at_298_K_J_mol_K": -179.0, "parting": ["Si–H 1.47 Å, order 0.96"], "forming": ["Rh–Si 2.29 Å, order 0.89", "Rh–H 3.18 Å, order 0.00"], "other_bonds_between_the_two": ["Rh–Cl 2.29 Å, order 0.90"], "charge_on_the_first_reactants_atoms_e": 0.21}]}], "rates": {"caution": "Some of these results are doubtful; see the notes after them.", "no_saddle": "The methods enter only by the reaction's free energy, so their agreement says nothing of the rate's error.", "°C": [100, 200, 300, 400], "log10_rate_constant_cm3_per_molecule_and_s": {"hard spheres": [-9.6, -9.5, -9.5, -9.5]}, "ωB97M-V_log10_chance_per_collision": [0.0, 0.0, 0.0, 0.0], "ωB97M-V_limited_at_300_°C_by": "the reactants' meeting, so this is only a ceiling, and the need to line up can make the real rate far lower", "notes_on_the_results": {"caution": ["The other search's path has a saddle, whose enthalpy in ωB97M-V is -48 kJ/mol over the free reactants, and gives a log10 rate constant of -11.5 at 300 °C. The path here may go through as narrow a pass, whose entropy its ceiling leaves out, so the real rate may be as low as that."]}}, "doubts": ["A single product has to lose its energy in collisions, so at a reactor's low pressure the rate can be far lower, or the product may fall apart in another way.", "Some of these results are doubtful; see the notes after them."], "notes_on_the_results": {"doubts": ["The other search's path has a saddle, whose enthalpy in ωB97M-V is -48 kJ/mol over the free reactants, and gives a log10 rate constant of -11.5 at 300 °C. The path here may go through as narrow a pass, whose entropy its ceiling leaves out, so the real rate may be as low as that."]}, "run_times": ["search over shapes, conformers and spins, with the learned potential OrbMol-v2, 3 runs (5 to 22 atoms): 13 to 164 s each on 4 vCPUs (AMD EPYC, Intel Xeon).", "ωB97X-D3(BJ) relaxations and vibrations, and single points in four functionals, in PySCF (17 atoms): 8,843 s on 16 vCPUs (AMD EPYC).", "ωB97X-D3(BJ) relaxations and vibrations, and single points in four functionals, in PySCF (5 atoms): 66 s on 4 vCPUs (AMD EPYC).", "ωB97X-D3(BJ) relaxations and vibrations, and single points in four functionals, in PySCF (22 atoms): 5,984 s on 32 vCPUs (AMD EPYC).", "search for a reaction's path, with the learned potential OrbMol-v2, 2 runs (22 atoms): 715 to 977 s each on 16 vCPUs (AMD EPYC).", "ωB97X-D3(BJ) saddle search and vibrations, and single points in four functionals, in PySCF (22 atoms): 3,387 s on 32 vCPUs (Intel Xeon).", "ωB97X-D3(BJ) relaxation of a complex, its vibrations, and single points in four functionals, in PySCF, 2 runs (22 atoms): 4,956 to 5,793 s each on 32 vCPUs (AMD EPYC).", "ωB97X-D3(BJ) single points along a path, in PySCF (22 atoms): 7,399 s on 32 vCPUs (AMD EPYC)."]}